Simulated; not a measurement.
{"what": "One Kr atom of 25 eV hits bare Si(100), with buckled dimers (p(2×2)), after adding 10.2 Cl per nm², along the normal, as an ion from a plasma would", "aimed_at": "point 1 of an evenly scattered sequence", "series": "Other records change one of the energy, the projectile, the angle, the aim and the surface.", "method": "Born–Oppenheimer dynamics on r²SCAN forces from plane-wave PAW DFT in VASP, at a cutoff of 400 eV, with the PAW files Si_GW, H_GW, Cl_h and Kr_GW, the Γ point, Gaussian smearing of 0.08 eV and no dipole correction. Our script moved the atoms by velocity Verlet, with a varying time step. The slab was relaxed in r²SCAN, to forces of 0.03 eV/Å, and starts at rest, with no thermal or zero-point motion. The Kr arrives as a neutral atom with 25 eV far from the surface, and stands for an ion that has been neutralised on its way in. The atoms at the slab's back are on weak springs, with friction and a mass of at least 16 daltons, so that they take up the shock as a deep solid would. Atoms over 6.1 Å to the side of the first contact have a weaker friction, which takes up what would have spread sideways, unless the projectile has touched them or they're off their sites. Spin-polarised states are tried as atoms come loose. They're also tried every 70 steps while a bond is broken. If a trial's state is lower, and the atom or group that gains the moment is loose, that gets the difference back as motion, having been pulled back by too high a state. Otherwise the difference is lost. Whatever comes clear of the slab is taken out of the cell, and its energy is corrected for the rest of its way by calculating it and the slab apart. The run ends 60 fs after the last atom had 1 eV or was on its way out, or at a limit of time or steps. It goes on for up to 510 fs after the hardest collision while a halogen, or a projectile heavier than He, is driven in and most of the energy is potential, since it may then rebound. If a bond has changed, an atom other than H is over 2 Å from its place, or the slab has gained or lost an atom, it's then relaxed with its back held, which is a sudden quench.", "surface": "The slab was cut from the bulk crystal, with 7 atomic layers and an H-capped back. The lowest 2 layers and their H are held. The p(2×2) buckling stands in for the real face's closely related c(4×2). The modified layer is the lowest of 11,095 structures that a search on learned potentials tried, of which r²SCAN+rVV10 in our DFT code relaxed and ranked the best. It needn't be the form that a plasma leaves. For this impact it was repeated sideways, to 2 times the area and thickened by 2.7 Å of its crystal. The cell is Si₁₄₄Cl₂₄H₃₂, over 236 Å², and 15.7 Å thick. Here only 64 atoms count as its back, and the rest are free. Before the impact, as judged by distance, 24 of the cell's 24 Cl atoms are already bonded to the host (as 14 SiCl, 2 SiCl₂ and 2 SiCl₃).", "known_errors": "This is one trajectory, and no yield or mean. The first collision changes smoothly with the aim and the energy, but what leaves and what damage stays can change wholly with a shift of a few tenths of an Å, as a real surface's vibrations would bring. The surface is undamaged, where one under a plasma is soon disordered. The electrons stay in their ground state, so an ion's neutralisation energy and any heating of the electrons are left out. Along the part of its path that lies no more than 1 Å outside the slab, Lindhard and Scharff's formula puts the projectile's loss to them at 2.3 eV (9% of its energy), which is only a rough guide for so slow an atom. The usual cells' sizes and frictions were tested with the learned potential NEP89 and a ZBL repulsion, on 780 impacts of Ar at 25 to 75 eV on 13 surfaces, against cells of about 800 to 1,500 atoms, which for the amorphous ones were wider but no deeper. The projectile's fate was the same in 97%, and the energy that it kept differed by a mean 0.4% of the impact's. Where either cell lost an atom off its top, both lost as many in about 70%. The counts of broken bonds differed by 28% of their mean. This sort of impact hasn't been checked against measurements.", "depths": "Depths count down from the host's top, which is the highest atom of its own elements in the slab at rest, outside any loose molecule, and are negative above that. Bonds are judged by distance.", "first_atoms_near_the_line_of_flight_in_r²SCAN": [{"atom": "Cl", "depth_Å": 0.66, "off_the_line_by_Å": 1.55, "bonded_to": "1 Si", "its_shortest_bond_Å": 2.07, "Bader_charge_e": -0.73}, {"atom": "Cl", "depth_Å": 1.95, "off_the_line_by_Å": 1.81, "bonded_to": "1 Si", "its_shortest_bond_Å": 2.07, "Bader_charge_e": -0.75}, {"atom": "Si", "depth_Å": 4.05, "off_the_line_by_Å": 0.89, "bonded_to": "4 Si", "its_shortest_bond_Å": 2.36}, {"atom": "Si", "depth_Å": 5.31, "off_the_line_by_Å": 1.6, "bonded_to": "4 Si", "its_shortest_bond_Å": 2.39}], "outcome_in_r²SCAN": "The Kr is reflected, and keeps 2.03 eV (8.1% of its energy). Nothing else leaves within 589 fs. Once relaxed, atoms of the slab that have moved by over 1 Å: 1 Si and 6 Cl (the deepest began 3.0 Å beneath the host's top), of which 2 took a like atom's place (1 with no change of bonds, as when a group turns). The furthest move is 3.10 Å. Bonds between its remaining atoms that are broken: 3 Si–Cl and 2 Si–Si. New ones: 3 Si–Cl and 2 Si–Si (2.05 to 2.36 Å).", "the_trajectory_in_r²SCAN": {"fs": 589, "steps": 209, "the_projectile's_greatest_depth_Å": 3.56, "its_closest_approaches_Å": {"Cl": 2.12, "Si": 2.45}, "falls_to_a_lower_electronic_state": ["0.01 eV at 175 fs"], "what_came_clear": [{"what": "Kr", "through": "the top", "clear_after_fs": 529, "kinetic_energy_far_away_eV": 2.03, "degrees_from_the_normal": 14, "turned_by_degrees": 166, "cost_of_the_rest_of_its_way_when_taken_out_eV": 0.03}], "greatest_kinetic_energy_of_one_of_the_slab's_atoms_eV": {"Si": {"in_the_trajectory": 1.61, "from_a_head-on_collision_of_two_free_atoms": 18.8}, "Cl": {"in_the_trajectory": 4.84, "from_a_head-on_collision_of_two_free_atoms": 20.89}}, "where_the_energy_is_at_the_end_eV": {"the_motion_of_all_that_left": 2.03, "the_motion_of_all_that_stayed": 5.52, "potential_energy": 8.14, "taken_up_by_friction": 9.2, "lost_in_changes_of_electronic_state": 0.01, "lost_by_the_total's_error": 0.08}, "some_steps": {"columns": ["fs", "the projectile's depth, Å", "its kinetic energy, eV", "its nearest atom, Å", "the slab's kinetic energy, eV", "the potential energy, eV"], "rows": [[1.3, -2.83, 25.03, "Cl 3.83", 0.0, -0.03], [9.8, -2.19, 24.97, "Cl 3.25", 0.0, 0.04], [18.4, -1.54, 24.42, "Cl 2.70", 0.01, 0.57], [27.2, -0.89, 22.11, "Cl 2.27", 0.26, 2.63], [34.7, -0.38, 18.72, "Cl 2.12", 1.59, 4.69], [36.7, -0.25, 17.93, "Cl 2.13", 2.2, 4.87], [47.2, 0.37, 15.0, "Cl 2.34", 5.38, 4.59], [58.9, 0.96, 10.81, "Cl 2.15", 7.57, 6.61], [126.6, 3.13, 3.69, "Si 2.56", 6.04, 15.1], [258.6, 3.11, 1.17, "Cl 2.70", 7.67, 13.82], [393.6, 0.58, 1.68, "Cl 3.18", 6.1, 11.93], [516.6, -1.95, 2.07, "Cl 4.02", 6.36, 8.61], [558.6, null, null, null, 5.81, 8.4]]}}, "the_hardest_collision": {"about": "The step with the greatest force on the projectile, before anything had left. Its potential energy counts from the slab at rest and the projectile far away, and is a single point in each method on r²SCAN's structures. ", "fs": 34.7, "depth_Å": -0.38, "nearest_atom": "Cl", "distance_Å": 2.12, "r²SCAN_force_eV_per_Å": 12.5, "the_projectile's_kinetic_energy_eV": 18.72, "potential_energy_eV": {"r²SCAN": 4.69, "r²SCAN+rVV10": 4.52, "PBEsol": 4.24, "RPBE": 5.06}, "the_methods'_spread": "0.82 eV, which is 3% of the impact's energy"}, "afterwards": {"about": "The slab was relaxed in r²SCAN to forces of 0.04 eV/Å, which can leave a few tenths of an eV of strain. The lasting energy is that of this slab, and of each atom or group that was taken out, relaxed and at rest, over the untouched slab's and the free projectile's. The other methods' are single points on r²SCAN's structures. One k-point couples the damage to its periodic images, so each method's value includes +0.12 eV, by which a shifted 2×2 mesh changes r²SCAN's on the same structures.", "lasting_energy_eV (negative is downhill)": {"r²SCAN": 3.05, "r²SCAN+rVV10": 3.01, "PBEsol": 2.84, "RPBE": 3.17}, "methods_on_its_sign": "they agree", "starting_places_with_no_like_atom_within_1_Å": "1 Si and 4 Cl", "the_furthest_moves_of_over_1_Å": ["Cl from 4.07 -2.50 -1.21 to 1.69 -0.65 -1.88", "Cl from 1.78 -0.35 -1.95 to 3.70 2.05 -2.19", "Cl from 6.42 -3.97 -3.03 to 4.39 -2.47 -1.42", "Cl from -0.94 1.24 -0.66 to -1.82 2.67 -1.41", "Si from -0.50 2.03 -2.52 to 0.57 2.37 -3.81", "Cl from 2.74 1.81 0.64 to 1.30 1.74 0.58", "Cl from -2.87 4.34 -1.24 to -3.42 5.45 -1.80"]}, "starting_structure": {"about": "36 atoms at and beneath the first contact, relaxed in r²SCAN. All places are in Cartesian Å, with x and y from the aim, and z from the host's top. The line of flight crosses x = y = 0 at z = 3.02.", "cell": [[10.872, 10.872, 0.0], [-10.872, 10.872, 0.0], [0.0, 0.0, 29.7]], "r²SCAN_gap_on_these_k-points_eV": 1.4, "atoms": ["Cl 0.24 3.94 1.03", "Cl 2.74 1.81 0.64", "Cl 3.25 5.06 0.57", "Si 1.97 3.58 0.00", "Cl -0.94 1.24 -0.66", "Cl 0.06 -4.04 -1.08", "Cl -5.04 1.19 -1.07", "Cl 5.84 1.19 -1.07", "Cl -2.55 -1.71 -1.09", "Cl 4.07 -2.50 -1.21", "Cl -2.87 4.34 -1.24", "Cl 1.78 -0.35 -1.95", "Si 1.36 3.57 -2.31", "Si -0.50 2.03 -2.52", "Si 3.10 -1.69 -2.82", "Si 0.64 -4.97 -2.83", "Si 0.64 5.90 -2.83", "Si -2.72 -0.93 -2.99", "Si -4.56 0.63 -3.00", "Si -2.21 3.56 -3.03", "Cl -4.46 -3.97 -3.03", "Si -0.88 0.11 -4.05", "Si 1.77 -3.18 -4.06", "Si 4.52 -0.34 -4.17", "Si -1.02 5.17 -4.27", "Si -3.75 2.41 -4.30", "Si -3.49 -2.71 -4.34", "Si 2.30 3.06 -4.39", "Si 0.44 -1.54 -5.31", "Si 3.22 1.15 -5.47", "Si -2.24 -4.22 -5.61", "Si -2.27 1.17 -5.64", "Si 0.45 3.90 -5.65", "Si 1.80 -0.23 -6.77", "Si -0.86 -2.84 -6.88", "Si -0.89 2.51 -6.97"]}, "run_times": ["r²SCAN relaxation in VASP (200 atoms): 1,520 s on 32 vCPUs (AMD EPYC).", "single points of a free atom or molecule in VASP, in several spin states (r²SCAN) (1 atoms): 33 s on 16 vCPUs (AMD EPYC).", "a leg of a r²SCAN trajectory in VASP, 7 runs (201 atoms): 6,390 to 7,654 s each on 32 vCPUs (AMD EPYC, Intel Xeon).", "single points in VASP (r²SCAN, r²SCAN+rVV10, PBEsol, RPBE), 3 runs (200 to 201 atoms): 760 to 1,259 s each on 32 vCPUs (AMD EPYC).", "single points of a free atom or molecule in VASP, in several spin states (r²SCAN, r²SCAN+rVV10, PBEsol, RPBE) (1 atoms): 46 s on 16 vCPUs (AMD EPYC).", "r²SCAN relaxation in VASP, after an impact (200 atoms): 7,383 s on 32 vCPUs (Intel Xeon).", "single point in VASP (r²SCAN), 2 runs (200 atoms): 723 to 1,117 s each on 32 vCPUs (Intel Xeon).", "r²SCAN single point in VASP, with Bader's charges by critic2 (200 atoms): 354 s on 32 vCPUs (Intel Xeon)."]}